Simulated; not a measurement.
{"formula": "Ca3B2S6", "space_group": "C2/c", "property": "dielectric response", "method": {"name": "r²SCAN perturbation theory, at 0 K", "program": "dft", "known_error": "In our tests against measurements, in r²SCAN, electronic permittivities of main-group and closed-shell compounds were typically 4% too high (65 crystals), and static ones under 20 were 4% off (85, mostly measured at room temperature)."}, "notes": ["The indices and the reflectance, at normal incidence, hold well below the gap and above the vibrations, and the polarisability is by Clausius and Mossotti's relation. A single permittivity is a mean over directions, and the single index and the reflectance follow from the mean electronic permittivity. The principal indices are listed lowest first, and the birefringence is their spread.", "Tensors have x along a and y in the plane of a and b, and a Born tensor is that of the atom at its site's listed position, with a row for each direction of the field. An element's sites are numbered in the structure's order.", "The listed frequencies are harmonic, at Γ and transverse, with each degenerate set given once. Stability away from Γ wasn't calculated.", "The remaining notes are on the crystal's structure and ground state.", "The gap in r²SCAN is typically 20 to 30% too narrow, by our tests."], "values": {"static_permittivity": 11.3, "electronic_permittivity": 4.63, "ionic_permittivity": 6.66, "refractive_index": 2.15, "principal_refractive_indices": [2.018, 2.21, 2.224], "birefringence": 0.206, "reflectance_below_the_gap": 0.134, "electronic_polarisability_Å3_per_formula_unit": 29.8, "static_permittivity_tensor": [[10.8, 0, 0.4], [0, 10.9, 0], [0.4, 0, 12.3]], "electronic_permittivity_tensor": [[4.43, 0, -0.4], [0, 4.95, 0], [-0.4, 0, 4.52]], "born_charges_e": [{"site": "Ca1", "mean": 2.52, "tensor": [[2.57, 0, 0.33], [0, 2.79, 0], [0.11, 0, 2.2]]}, {"site": "Ca2", "mean": 2.45, "tensor": [[2.53, 0.32, 0.02], [0.16, 2.22, -0.02], [0.11, -0.17, 2.61]]}, {"site": "B", "mean": 1.48, "tensor": [[0.93, -0.28, -1.16], [-0.3, 2.29, 0.32], [-1.12, 0.32, 1.22]]}, {"site": "S1", "mean": -1.71, "tensor": [[-1.56, 0.07, 0.28], [0.1, -1.93, -0.02], [0.2, -0.01, -1.65]]}, {"site": "S2", "mean": -1.77, "tensor": [[-1.39, 0, 0.16], [0, -2.5, 0.04], [0.19, 0.03, -1.43]]}, {"site": "S3", "mean": -1.71, "tensor": [[-1.81, 0.13, 0.54], [0.12, -1.47, -0.03], [0.56, -0.07, -1.85]]}], "infrared_active_frequencies_cm-1": [80, 82, 95, 103, 107, 120, 124, 148, 158, 164, 167, 172, 174, 184, 187, 199, 211, 218, 288, 305, 316, 318, 454, 456, 461, 469, 812, 816, 875, 877], "permittivity_that_each_adds": [0.28, 0.01, 0.02, 0.01, 0.81, 0.05, 0.23, 0.8, 1.19, 1.12, 0.03, 0.23, 0.16, 0.92, 0.24, 0.08, 0.0, 0.02, 0.05, 0.08, 0.04, 0.0, 0.0, 0.01, 0.01, 0.0, 0.04, 0.09, 0.09, 0.06], "other_optical_frequencies_cm-1": [45, 81, 84, 86, 101, 108, 112, 126, 134, 135, 158, 161, 165, 168, 173, 177, 183, 193, 211, 217, 223, 283, 309, 315, 317, 454, 459, 459, 462, 810, 811, 879, 893], "highest_polar_longitudinal_frequency_cm-1": 904}, "structure": {"cell": {"a": 9.696, "b": 6.46, "c": 14.965, "beta": 103.73}, "sites": [["Ca", "4e", 0, 0.0265, 0.25], ["Ca", "8f", 0.1627, 0.479, 0.5869], ["B", "8f", 0.1392, 0.3862, 0.8655], ["S", "8f", 0.0703, 0.1878, 0.9305], ["S", "8f", 0.1102, 0.346, 0.3941], ["S", "8f", 0.226, 0.2904, 0.7793]], "relaxed_in": "r²SCAN", "starting_structure": "a guess, made by putting other elements into another crystal's structure, and relaxing or resizing it with learned potentials"}, "ground_state": {"method": "r²SCAN", "program": "dft", "energy_above_hull_meV_per_atom": 35, "magnetic_order": "none"}, "notes_on_the_results": {"notes": ["Of the 6.66 that the ions add to the mean permittivity, 1.19 comes from the vibration at 158 cm⁻¹ (kinetic energy 61% Ca and 33% S), 1.12 from that at 164 cm⁻¹ (53% S and 44% Ca) and 0.92 from that at 184 cm⁻¹ (70% Ca and 27% S). The lowest vibration that adds 0.1 or more is at 80 cm⁻¹ (50% S and 45% Ca), and adds 0.28. The polar vibrations' mean frequency, weighted by what each adds and taken over inverse squares, is 145 cm⁻¹.", "The lowest optical vibration's kinetic energy is 56% S and 37% Ca, and the highest one's 84% B and 15% S.", "The structure's symmetry forbids piezoelectricity."]}, "run_times": {"this_property": ["r²SCAN DFPT Γ-point phonons, permittivity and Born charges with their ground state (22 atoms, 36 k-points, further k-points of its own for the field's response): 94 s on 16 vCPUs (Intel Xeon)."]}}